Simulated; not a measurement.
{"series": "Local modes of C_O–Nb_Zr in monoclinic ZrO₂, by charge", "what_changes": "the charge", "about": "These values are gathered from the members' own records, and the series may have further members that aren't given here. A pair of members is compared in the methods that have both. The methods disagree on it if two put it in opposite orders, each by more than any stated margin, and it's otherwise too close to tell if one is within that margin. Signs are counted likewise. A percentage is null where the mean size is within the margin. Agreement between methods doesn't show that they're right.", "quantities": [{"quantity": "the harmonic wavenumber of the highest local vibrational mode of the defect's light atoms and their neighbours, in cm⁻¹", "methods_and_checks": ["Plane-wave PAW DFT in VASP, by finite displacements, in cells of 64 to 224 sites. Each method relaxes the defect itself, on one fixed lattice. A mode counts as local only outside the host's phonon bands, so a defect with none may still vibrate faster than one whose mode lies in a gap between them. Another method's value is for the mode that is highest in r²SCAN, though it may not be that method's own highest. It's r²SCAN's value times their ratio, which may be from a smaller cell or fewer k-points. A small v is a vacancy. For modes of heavier atoms, r²SCAN passed a check against 45 measured lines in semiconductors, with none in an oxide. It found no mode for one. Its harmonic values of the rest were 2.0% off on average and 9% at worst, and its changes between defects in one host were 8% off, with the right sign in 269 of the 270 that were over 3%. HSE06 was about 2% off, and PBEsol and RPBE 3 to 4% too low."], "members": [{"member": "-2", "note": "In r²SCAN no such mode was found."}, {"member": "-1", "note": "In r²SCAN it lies 10% above the host's phonon bands. The light atom with the largest share is C (81%), which is nearest to Nb at 1.93 Å and Zr at 2.20 Å.", "r²SCAN": 888.0, "HSE06": 906.0, "PBEsol": 856.0, "RPBE": 873.0}, {"member": "+3", "note": "In r²SCAN it lies 14% above the host's phonon bands. The light atom with the largest share is C (76%), which is nearest to O at 1.48 Å and O at 1.50 Å.", "r²SCAN": 920.0, "HSE06": 963.0, "PBEsol": 911.0, "RPBE": 906.0}], "agreement": {"margin": 10.0, "all methods": {"on_each_member's_sign": {"agree": 2, "disagree": 0}, "on_each_pair's_order": {"agree": 1, "disagree": 0}}, "HSE06 against r²SCAN": {"on_each_member's_sign": {"agree": 2, "disagree": 0}, "on_each_pair's_order": {"agree": 1, "disagree": 0}, "mean_difference": 30.5, "mean_absolute_difference_as_percent_of_the_mean_size": 3.4, "mean_absolute_difference_in_changes_between_members_as_percent_of_their_mean_size": 78.1}, "PBEsol against r²SCAN": {"on_each_member's_sign": {"agree": 2, "disagree": 0}, "on_each_pair's_order": {"agree": 1, "disagree": 0}, "mean_difference": -20.5, "mean_absolute_difference_as_percent_of_the_mean_size": 2.3, "mean_absolute_difference_in_changes_between_members_as_percent_of_their_mean_size": 71.9}, "RPBE against r²SCAN": {"on_each_member's_sign": {"agree": 2, "disagree": 0}, "on_each_pair's_order": {"agree": 1, "disagree": 0}, "mean_difference": -14.5, "mean_absolute_difference_as_percent_of_the_mean_size": 1.6, "mean_absolute_difference_in_changes_between_members_as_percent_of_their_mean_size": 3.1}}}]}